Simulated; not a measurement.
{"title": "Diffusion of Be through ε-TaN, as an interstitial", "series": ["Be in conducting nitrides, between the sites", "Guests in ε-TaN, between the sites"], "method": "Plane-wave PAW DFT in our DFT code, in a neutral periodic cell of the ideal crystal, of fixed size, at 0 K, with no zero-point energy or spin–orbit coupling. The learned potential PET-OMat-S 1.0 proposed starting structures, and gives none of the values. r²SCAN relaxed them with quicker settings: a 2×2×2 k-mesh, a smearing of 0.2 eV, coarser grids, larger cores for a host's late metals, and plane waves that fade out around 390 eV. r²SCAN's energies are single points at those structures, on a 5×4×4 mesh (interpolated from a coarser one) with that cutoff at 510 eV and a search for lower electronic and magnetic states, and are extrapolated from a smearing of 0.1 eV to none. PBEsol, RPBE and optB86b-vdW gave single points on the coarse mesh, with spin only where r²SCAN has moments and with those structures stretched to each one's own lattice, and take r²SCAN's correction for the mesh. Tantalum has 13 valence electrons.", "search": "The potential found 6 forms and tried 39 paths between them. r²SCAN then made 10 relaxations, screened the saddles that could matter by single points, and made 3 climbing-image elastic bands, from bent starts. No saddle's vibrations were calculated. The search lets the guest push out a host atom that stays near, but adds no other defect to the ideal crystal. This is diffusion through the perfect lattice, while in a real film grain boundaries are often much faster.", "definitions": "The migration barrier is the highest saddle of the lowest path found on which the guest can travel without end, over the defect's lowest form. The highest saddle over the guest's own element is the solution energy plus the barrier. The guest comes from hexagonal close-packed Be. A relaxation volume is by how much the defect would swell the crystal at a fixed shape (which the bulk modulus also assumes), and directions are on the conventional cell's three axes.", "known_errors": "Interstitials' barriers in compounds haven't been checked against measurements. In tests, a final mesh 1.6 times as dense moved 9 barriers by 0.01 eV on average (0.4% of their size, and 0.03 eV at most), and 21 vacancies' formation energies by 0.03 eV on average (1.4% of their size, and 0.13 eV at most). Cells of twice the size moved 14 barriers by 0.09 eV on average (3.0% of their size, and 0.39 eV at most), and 12 vacancies' formation energies by 0.07 eV on average (2.3% of their size, and 0.29 eV at most). VASP in our DFT code's place moved 7 barriers by 0.01 eV on average (0.3% of their size, and 0.02 eV at most), and 4 vacancies' formation energies by 0.01 eV on average (0.3% of their size, and 0.02 eV at most). The search can miss a lower path or form. Of 53 routes that a test searched again, twice as hard and with other potentials, 4 ended with a saddle or a resting form over 0.1 eV lower, and 2 with one that much higher, by up to 23% of the barrier. ", "host": {"name": "ε-TaN", "structure": "the hexagonal ε phase", "space_group": "P-62m (189)", "r²SCAN lattice constants, Å": [5.201, 5.201, 2.909], "r²SCAN bulk modulus, GPa": 324, "supercell": "270 sites, at least 14.55 Å from their images", "formation energy, eV per atom": {"r²SCAN": -1.35, "PBEsol": -1.34, "RPBE": -0.98, "optB86b-vdW": -1.34}, "r²SCAN mean Bader charges, e": {"Ta": 1.72, "N": -1.72}, "r²SCAN chemical potentials, in eV from the pure elements'": {"Ta-rich": {"Ta": 0.0, "N": -2.7}, "N-rich": {"Ta": -2.7, "N": 0.0}}}, "values": {"migration barrier, eV": {"r²SCAN": 1.06, "PBEsol": 0.93, "RPBE": 0.95, "optB86b-vdW": 0.94}, "solution energy, eV": {"r²SCAN": 4.89, "PBEsol": 4.78, "RPBE": 4.64, "optB86b-vdW": 4.66}, "highest saddle over the guest's own element, eV": {"r²SCAN": 5.95, "PBEsol": 5.7, "RPBE": 5.59, "optB86b-vdW": 5.59}, "directions": "That barrier is for travel along [0 0 1] or any equivalent.", "migration barrier in all three dimensions, eV": {"r²SCAN": 2.28, "PBEsol": 2.08, "RPBE": 1.97, "optB86b-vdW": 2.04}, "agreement": "r²SCAN, PBEsol, RPBE and optB86b-vdW put the migration barrier from 0.93 to 1.06 eV, a spread of 12% of r²SCAN's value."}, "rates": {"about": "Each is log₁₀ of a rate in s⁻¹, as ν exp(−E/kT) with that functional's energy. ν is 12 THz, the frequency in a sine-shaped well of the limiting hop's r²SCAN height, length and mass. That leaves out the entropy and the number of equivalent hops, which can add two or more decades, and an error of 0.1 eV is 0.75 decades at 400 °C.", "one interstitial's passages over the highest saddle": {"100 °C": {"r²SCAN": -1.2, "PBEsol": 0.5, "RPBE": 0.2, "optB86b-vdW": 0.4}, "400 °C": {"r²SCAN": 5.2, "PBEsol": 6.1, "RPBE": 5.9, "optB86b-vdW": 6.0}, "800 °C": {"r²SCAN": 8.1, "PBEsol": 8.7, "RPBE": 8.6, "optB86b-vdW": 8.7}}}, "the lowest form, in r²SCAN": {"form": "The guest lies off the sites, 1.65 Å from the nearest.", "guest's nearest atoms' distances, Å": {"N": [1.6, 1.6]}, "guest's Bader charge, e": 1.01, "guest's Bader volume, Å³": 3.8, "guest's moment, μB": 0.0, "relaxation volume, Å³": 8.6, "atoms around the guest (x y z from it, Å)": "N -0.32 0.66 -1.42; N -0.32 0.66 1.42; Ta 0.77 -1.19 -1.60; Ta 0.77 -1.19 1.60; Ta -2.13 0.50 0.00; Ta 0.74 2.11 0.00; N -2.49 -1.06 -1.46; N -2.49 -1.06 1.46; N 2.28 1.68 -1.46; N 2.28 1.68 1.46; Ta -1.92 -2.54 0.00; N -0.33 -2.87 -1.47; N -0.33 -2.87 1.47; N 2.77 -1.08 -1.47; N 2.77 -1.08 1.47; Ta 3.29 0.45 0.00"}, "the highest saddle, in r²SCAN": {"on a hop in which": "the guest moves 2.08 Å", "guest's nearest atoms' distances, Å": {"N": [1.6, 2.02], "Ta": [2.06, 2.06]}, "guest's Bader charge, e": 1.12, "guest's Bader volume, Å³": 3.1, "guest's moment, μB": 0.0, "relaxation volume, Å³": 8.3, "atoms around the guest (x y z from it, Å)": "N 0.36 1.25 -0.93; N -1.77 -0.40 -0.89; Ta 1.62 -0.52 -1.16; Ta -1.53 1.26 0.59; Ta -1.26 -1.94 0.55; N 0.30 1.34 1.97; N 0.37 -2.20 -0.96; Ta 1.36 -0.43 1.99; N -1.86 -0.41 2.03; Ta -1.24 1.08 -2.40; Ta 1.35 2.56 0.53; N 0.34 -2.19 1.98; Ta -1.22 -1.93 -2.38; N -2.30 2.35 -0.99"}, "path": {"about": "Energies here are r²SCAN's with the quicker settings, over form A, which is the lowest with the final ones. These hops can be repeated without end, and each round advances the guest by 2.91 Å along [0 0 1] on average.", "forms": {"A": {"energy, eV": 0.0, "form": "The guest lies off the sites, 1.65 Å from the nearest."}, "B": {"energy, eV": 0.77, "form": "The guest lies off the sites, 1.44 Å from the nearest."}}, "hops": [{"from": "A", "to": "B", "in which": "the guest moves 2.08 Å", "top, eV": 1.07}, {"from": "B", "to": "A", "in which": "the guest moves 2.08 Å", "top, eV": 1.07}]}, "run_times": ["r²SCAN relaxation of the perfect supercell, in our DFT code (270 atoms): 568 s on 16 vCPUs (AMD EPYC).", "r²SCAN single points at the full cutoff, on the fine mesh with a search for lower electronic states, and on the coarse mesh, in our DFT code (270 atoms): 63 s on one H200.", "single points in PBEsol, RPBE, optB86b-vdW, in our DFT code (270 atoms): 1,193 s on 8 vCPUs (AMD EPYC).", "relaxations of a reference crystal or molecule in each functional, in our DFT code, 8 runs (1 to 6 atoms): 5 to 84 s each on 8 vCPUs (AMD EPYC, Intel Xeon).", "a search for forms and paths with the learned potential PET-OMat-S 1.0, which only proposes structures (271 atoms): 4,553 s on 8 vCPUs (AMD EPYC).", "a stretch of the search for the lowest path, which is many r²SCAN relaxations and elastic bands, in our DFT code (271 atoms): 464 s on one H100.", "r²SCAN single points at the full cutoff, on the fine mesh with a search for lower electronic states, and on the coarse mesh, in our DFT code, 3 runs (271 atoms): 56 to 137 s each on one H100.", "single points in PBEsol, RPBE, optB86b-vdW, in our DFT code (271 atoms): 55 s on one H100."]}